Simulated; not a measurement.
{"subject": "Diffusion of C along the coincidence interface of Ir(111) with Si-terminated 3C-SiC(111)", "series": ["Solutes and the host's own atoms diffusing along the coincidence interface of Ir(111) with Si-terminated 3C-SiC(111), in which the moving element changes", "Diffusion of C along interfaces of Ir (fcc), in which the liner or cap changes"], "method": "Plane-wave PAW r²SCAN, at a cutoff of 570 eV, with no spin–orbit coupling, zero-point energy, tunnelling or entropy. The periodic cell has 144 sites and one defect, 9.4 Å from its images. Its size is fixed, as are the atoms at its second interface, 13.2 Å away through the Ir and 10.3 Å on the other side. The perfect crystal's cell has 108 sites, and meshes that are about as dense. A learned potential proposed the defect's forms and the hops between them, some of several atoms at once, from 4.5 Å into the Ir, where heights are negative, to 1.0 Å beyond the interface. The guest wasn't tried on the sites of the SiC or inside that, where it may lie lower. An optimiser of ours then relaxed on r²SCAN's forces the forms that might be lowest, and the forms and saddles of the lowest routes, aiming at 0.03 eV/Å, on 6 k-points and with a Gaussian smearing of 0.25 eV. Those runs had no spin. Hops in which atoms pass from site to site in a ring round the cell were left out. Each relaxed hop was traced from end to end, in steps that move no atom by more than about 1 Å, so a short one may have no points but its ends and its top. No frequencies were calculated. Each energy is a single point on 31 k-points, with a search for lower electronic states, extrapolated from a smearing of 0.15 eV. There the program solves a few k-points and interpolates to the rest, and the search's trials take a coarser mesh. The other methods are such single points on r²SCAN's deciding structures, on 31 k-points, scaled to their own volume of Ir: PBEsol (390 eV, lengths × 0.9959) and RPBE (390 eV, lengths × 1.011). Lengths, charges and moments are r²SCAN's. A route is a chain of hops that carries C on without end, at least partly along the named direction, and its migration barrier is its highest point over that defect's lowest form. Each activation energy counts from the lowest state in its own cell, so where the interface binds the mover it can have a higher one than the crystal and still carry more. An activation energy adds the cost of forming that defect from the lowest state of C in the same cell, with the host's atoms taken from or given to the perfect crystal. C was made to travel only as an interstitial.", "known_errors": "In random cases without a gap, a second search, twice as hard and on another potential, changed the easiest direction's value by 0.03 eV on average (2% of the mean value), and by over 0.1 eV in 4 of 32, and the other direction's by 0.02 eV on average (1% of the mean value), and by over 0.1 eV in 3 of 32. In tests, mostly of metals' grain boundaries, a new search in a cell of about twice the area changed the easiest direction's value by 0.15 eV on average (8% of the mean value), and by over 0.1 eV in 7 of 12, and the other direction's by 0.13 eV on average (6% of the mean value), and by over 0.1 eV in 3 of 11. One ordered boundary or interface at 0 K isn't a real one, which is more disordered and has many routes.", "lab_check": "This sort missed its lab check, of activation energies along wires' interfaces. Differences between liners or caps were off by 0.39 eV, or 128% of their measured size. Real liners and caps are often amorphous, and ours are crystals.", "clean_interface": {"method": "r²SCAN", "surface_cells_of_wire_and_partner": [4, 3], "angle_between_their_shortest_lattice_vectors_deg": 30.0, "wire_strain_percent": 0, "partner_principal_strains_percent": [1.9, 1.9], "wire_thickness_A": 13.2, "partner_thickness_A": 10.3, "wire_atoms_in_a_full_layer": 12, "wire_atoms_added_at_the_interface": 0, "wires_outer_layers": [{"atoms": 12, "spacing_from_the_partners_first_layer_A": 2.29}], "pairs_across_the_interface": {"Ir-C": {"shortest_A": 2.82}, "Ir-Si": {"shortest_A": 2.41, "within_3.02_A": {"pairs_per_nm2": 23.4, "mean_A": 2.69}}}, "work_of_separation_J_m2": 4.42, "work_of_parting_one_layer_within_the_wire_J_m2": 4.22, "found_by": "learned potentials' searches over translations and the number of the wire's atoms, with the lowest forms relaxed in r²SCAN. The orientation and termination were chosen, and the interface was kept sharp."}, "in_the_perfect_crystal": [{"defect": "C on a site", "searched": {"PET-MAD": {"starts": 5, "forms": 1}, "r²SCAN": {"forms": 1}}, "forms": [{"form": "A", "C": {"neighbours_A": {"Ir": [1.99, 1.99, 1.99, 1.99, 2.05]}, "next_atom_beyond_those_A": 3.32, "Voronoi_volume_A3": 11.3, "from_the_nearest_Ir_site_A": 1.87, "Bader_charge_e": -0.59}, "over_the_lowest_form_eV": {"r²SCAN": 0.0}}], "lowest_form_over_the_lowest_state_of_C_here_eV": {"r²SCAN": 0.56, "PBEsol": 0.84, "RPBE": 0.58}}, {"defect": "C as an interstitial", "searched": {"PET-MAD": {"starts": 23, "forms": 2, "paths": 8}, "r²SCAN": {"forms": 2, "paths": 1}}, "forms": [{"form": "A", "C": {"neighbours_A": {"Ir": [2.03, 2.03, 2.03, 2.03, 2.03, 2.03]}, "next_atom_beyond_those_A": 3.37, "Voronoi_volume_A3": 8.4, "Bader_charge_e": -0.67}, "over_the_lowest_form_eV": {"r²SCAN": 0.0}}, {"form": "B", "C": {"neighbours_A": {"Ir": [1.9, 1.9, 1.9, 1.9]}, "next_atom_beyond_those_A": 3.2, "Voronoi_volume_A3": 10.2, "Bader_charge_e": -0.52}, "over_the_lowest_form_eV": {"r²SCAN": 0.63}}], "lowest_form_over_the_lowest_state_of_C_here_eV": {"r²SCAN": 0.0, "PBEsol": 0.0, "RPBE": 0.0}, "main_hops": [{"hop": 1, "between_forms": ["A", "B"], "atoms_that_move_A": [["C", 1.66]], "C_at_the_top": {"neighbours_A": {"Ir": [1.85, 1.85, 1.85]}, "next_atom_beyond_those_A": 2.44, "Voronoi_volume_A3": 9.5, "Bader_charge_e": -0.49}, "top_over_its_two_ends_eV": {"r²SCAN": [1.55, 0.92]}, "top_over_the_lowest_form_eV": {"r²SCAN": 1.55}}], "lowest_route_in_any_direction": {"hops_in_a_repeat": 2, "repeat_A": 2.72, "highest_hop": 1, "migration_barrier_eV": {"r²SCAN": 1.55, "PBEsol": 1.73, "RPBE": 1.49}}}], "at_the_interface": [{"defect": "C on a site", "searched": {"PET-MAD": {"starts": 20, "forms": 8}, "r²SCAN": {"forms": 2}}, "forms": [{"form": "A", "C": {"height_A": -2.17, "neighbours_A": {"Ir": [1.94, 2.0, 2.02, 2.03, 2.07]}, "next_atom_beyond_those_A": 3.26, "Voronoi_volume_A3": 11.6, "from_the_nearest_Ir_site_A": 1.84, "Bader_charge_e": -0.6}, "over_the_lowest_form_eV": {"r²SCAN": 0.0}}], "lowest_form_over_the_lowest_state_of_C_here_eV": {"r²SCAN": 0.7, "PBEsol": 0.85, "RPBE": 0.62}}, {"defect": "C as an interstitial", "searched": {"PET-MAD": {"starts": 80, "forms": 28, "paths": 738}, "r²SCAN": {"forms": 11, "paths": 8, "further_tops_looked_at": 26}}, "forms": [{"form": "A", "C": {"height_A": -0.27, "neighbours_A": {"Si": [1.82], "Ir": [1.91, 1.95, 1.98]}, "next_atom_beyond_those_A": 2.71, "Voronoi_volume_A3": 10.2, "Bader_charge_e": -1.07}, "over_the_lowest_form_eV": {"r²SCAN": 0.0}}, {"form": "B", "C": {"height_A": -2.35, "neighbours_A": {"Ir": [1.88, 1.95, 1.95, 1.95]}, "next_atom_beyond_those_A": 2.96, "Voronoi_volume_A3": 10.2, "Bader_charge_e": -0.48}, "over_the_lowest_form_eV": {"r²SCAN": 0.01}}, {"form": "C", "C": {"height_A": -2.16, "neighbours_A": {"Ir": [2.01, 2.03, 2.04, 2.04, 2.05, 2.11]}, "next_atom_beyond_those_A": 3.28, "Voronoi_volume_A3": 8.6, "Bader_charge_e": -0.66}, "over_the_lowest_form_eV": {"r²SCAN": 0.35}}, {"form": "D", "C": {"height_A": -1.76, "neighbours_A": {"Ir": [1.87, 1.91, 1.91, 1.92]}, "next_atom_beyond_those_A": 3.17, "Voronoi_volume_A3": 10.3, "Bader_charge_e": -0.49}, "over_the_lowest_form_eV": {"r²SCAN": 0.35}}, {"form": "E", "C": {"height_A": -1.75, "neighbours_A": {"Ir": [1.87, 1.9, 1.92, 1.93]}, "next_atom_beyond_those_A": 3.09, "Voronoi_volume_A3": 10.3, "Bader_charge_e": -0.49}, "over_the_lowest_form_eV": {"r²SCAN": 0.59}}], "lowest_form_over_the_lowest_state_of_C_here_eV": {"r²SCAN": 0.0, "PBEsol": 0.0, "RPBE": 0.0}, "main_hops": [{"hop": 1, "between_forms": ["E", "C"], "atoms_that_move_A": [["C", 1.59]], "C_at_the_top": {"height_A": -1.91, "neighbours_A": {"Ir": [1.85, 1.85, 1.97]}, "next_atom_beyond_those_A": 2.4, "Voronoi_volume_A3": 10.1, "Bader_charge_e": -0.51}, "top_over_its_two_ends_eV": {"r²SCAN": [0.51, 0.75]}, "top_over_the_lowest_form_eV": {"r²SCAN": 1.09}}, {"hop": 2, "between_forms": ["C", "E"], "atoms_that_move_A": [["C", 1.56]], "C_at_the_top": {"height_A": -1.88, "neighbours_A": {"Ir": [1.84, 1.86, 2.01]}, "next_atom_beyond_those_A": 2.35, "Voronoi_volume_A3": 10.0, "Bader_charge_e": -0.54}, "top_over_its_two_ends_eV": {"r²SCAN": [0.84, 0.6]}, "top_over_the_lowest_form_eV": {"r²SCAN": 1.19}}, {"hop": 3, "between_forms": ["D", "C"], "atoms_that_move_A": [["C", 1.67]], "C_at_the_top": {"height_A": -1.91, "neighbours_A": {"Ir": [1.87, 1.88, 1.88]}, "next_atom_beyond_those_A": 2.42, "Voronoi_volume_A3": 9.6, "Bader_charge_e": -0.51}, "top_over_its_two_ends_eV": {"r²SCAN": [0.97, 0.98]}, "top_over_the_lowest_form_eV": {"r²SCAN": 1.32}}], "lowest_route_along_[-101]": {"hops_in_a_repeat": 4, "repeat_A": {"[-101]": 5.44, "[1-21]": 0.0}, "highest_hop": 3, "migration_barrier_eV": {"r²SCAN": 1.32, "PBEsol": 1.42, "RPBE": 1.22}}, "lowest_route_along_[1-21]": {"hops_in_a_repeat": 4, "repeat_A": {"[-101]": 2.72, "[1-21]": 4.71}, "highest_hop": 3, "migration_barrier_eV": {"r²SCAN": 1.32, "PBEsol": 1.42, "RPBE": 1.22}}}], "result": {"in the perfect crystal": {"carried_in_r²SCAN_by": "C as an interstitial", "activation_energy_eV": {"r²SCAN": 1.55, "PBEsol": 1.73, "RPBE": 1.49}}, "along [-101]": {"carried_in_r²SCAN_by": "C as an interstitial", "activation_energy_eV": {"r²SCAN": 1.32, "PBEsol": 1.42, "RPBE": 1.22}}, "along [1-21]": {"carried_in_r²SCAN_by": "C as an interstitial", "activation_energy_eV": {"r²SCAN": 1.32, "PBEsol": 1.42, "RPBE": 1.22}}, "segregation_energy_eV_negative_if_bound": {"r²SCAN": -0.9, "PBEsol": -0.71, "RPBE": -0.76}, "easiest_top_over_the_lowest_state_in_the_perfect_crystal_eV": {"r²SCAN": 0.42, "PBEsol": 0.71, "RPBE": 0.47}, "easiest_direction_less_the_perfect_crystal_eV": {"r²SCAN": -0.23, "PBEsol": -0.32, "RPBE": -0.26}, "agreement": "The methods agree on the sign. In r²SCAN, PBEsol and RPBE the activation energy is lower along the interface. They span 0.09 eV, or 28% of the largest.", "with_the_segregation_energy_counted": {"about": "That difference plus the segregation energy is the change in the activation energy of the flux of C, while it's dilute and in equilibrium with the perfect crystal. A strongly bound one soon fills its sites, and then gains less.", "easiest_direction_less_the_perfect_crystal_eV": {"r²SCAN": -1.13, "PBEsol": -1.02, "RPBE": -1.02}, "agreement": "The methods agree on the sign. In r²SCAN, PBEsol and RPBE that flux has a lower activation energy along the interface. They span 0.11 eV, or 10% of the largest."}, "log10_rates": {"about": "The common logarithm of (kT/h) exp(−E/kT), per second, with that activation energy as E. The prefactor is assumed, and entropies and correlation are left out, so it may be off by a few powers of ten.", "at_100_C": {"easiest direction": {"r²SCAN": -4.9, "PBEsol": -6.3, "RPBE": -3.6, "spread": 2.7}, "perfect crystal": {"r²SCAN": -8.0, "PBEsol": -10.5, "RPBE": -7.2, "spread": 3.3}}, "at_400_C": {"easiest direction": {"r²SCAN": 3.3, "PBEsol": 2.5, "RPBE": 4.0, "spread": 1.5}, "perfect crystal": {"r²SCAN": 1.5, "PBEsol": 0.2, "RPBE": 2.0, "spread": 1.8}}}}, "structures": {"of": "C as an interstitial, at the interface, relaxed in r²SCAN", "cell_A": [[8.1561, 4.7089, 0.0], [-8.1561, 4.7089, 0.0], [0.0, 0.0, 23.4848]], "interface_at_z_A": 11.74, "symbols": "Ir Ir Ir Ir Si Si Si C C C Ir Ir Ir Ir Si Si Si C C C Ir Ir Ir Ir Si Si Si C C C Ir Ir Ir Ir Ir Ir Ir Ir Ir Ir Ir Ir Ir Ir Ir Ir Ir Ir Ir Ir Si Si Si C C C Si Si Si C C C Si Si Si C C C Ir Ir Ir Ir Ir Ir Ir Ir Ir Ir Ir Ir Ir Ir Ir Ir Ir Ir Ir Ir Si Si Si C C C Si Si Si C C C Si Si Si C C C Ir Ir Ir Ir Ir Ir Ir Ir Ir Ir Ir Ir Ir Ir Ir Ir Ir Ir Ir Ir Si Si Si C C C Si Si Si C C C Si Si Si C C C C", "lowest_form_A": [[0.9, 3.14, 23.01], [2.29, 0.78, 23.01], [4.99, 0.76, 23.01], [-1.8, 3.13, 23.06], [2.73, 1.57, 20.45], [-2.7, 4.69, 20.45], [-0.01, 3.13, 20.45], [-1.8, 3.13, 20.97], [0.91, 1.56, 21.09], [0.91, 4.7, 21.06], [-1.82, 7.85, 23.01], [-0.43, 5.49, 23.01], [2.27, 5.46, 23.01], [-4.52, 7.84, 23.06], [0.01, 6.28, 20.45], [-5.42, 9.4, 20.45], [-2.72, 7.84, 20.45], [-4.52, 7.84, 20.97], [-1.8, 6.27, 21.09], [-1.8, 9.41, 21.06], [3.62, 7.85, 23.01], [5.01, 5.49, 23.01], [7.7, 5.46, 23.01], [0.91, 7.84, 23.06], [5.45, 6.28, 20.45], [0.02, 9.4, 20.45], [2.71, 7.84, 20.45], [0.91, 7.84, 20.97], [3.63, 6.27, 21.09], [3.63, 9.41, 21.06], [2.28, 2.33, 1.73], [0.92, 4.69, 1.67], [-1.8, 4.7, 1.73], [-0.42, 2.33, 1.74], [3.65, 1.54, 3.92], [2.29, 3.9, 3.92], [-0.42, 3.9, 3.91], [0.93, 1.54, 3.95], [5.01, 0.76, 6.12], [-1.78, 3.11, 6.16], [0.95, 3.11, 6.13], [2.3, 0.74, 6.12], [-1.76, 4.67, 8.35], [-0.42, 2.33, 8.33], [2.3, 2.31, 8.3], [0.94, 4.66, 8.36], [-0.4, 3.83, 10.6], [0.88, 1.47, 10.47], [3.79, 1.45, 10.4], [2.34, 3.97, 10.61], [2.66, 1.65, 13.19], [2.66, 4.68, 12.92], [-0.08, 3.22, 12.94], [-1.86, 3.16, 13.62], [0.8, 1.59, 13.61], [0.88, 4.73, 13.61], [0.89, 4.72, 15.47], [-1.84, 3.15, 15.47], [0.84, 1.58, 15.49], [-0.95, 1.59, 16.1], [-0.93, 4.73, 16.06], [1.79, 3.15, 16.09], [1.8, 3.14, 17.96], [-0.92, 1.58, 17.97], [-0.92, 4.72, 17.95], [-2.73, 4.72, 18.56], [0.0, 3.14, 18.57], [2.71, 1.56, 18.56], [-0.44, 7.03, 1.73], [-1.8, 9.4, 1.67], [-4.52, 9.41, 1.74], [-3.14, 7.04, 1.73], [0.93, 6.25, 3.92], [-0.43, 8.61, 3.91], [-3.14, 8.61, 3.92], [-1.78, 6.25, 3.95], [2.29, 5.46, 6.14], [-4.49, 7.82, 6.16], [-1.76, 7.81, 6.14], [-0.42, 5.45, 6.14], [-4.48, 9.38, 8.37], [-3.11, 7.04, 8.31], [-0.41, 7.03, 8.36], [-1.76, 9.38, 8.35], [-3.07, 8.54, 10.61], [-1.74, 6.23, 10.55], [0.9, 6.24, 10.6], [-0.38, 8.64, 10.62], [0.06, 6.3, 12.88], [-0.06, 9.38, 12.93], [-2.78, 7.93, 12.92], [-4.54, 7.9, 13.68], [-1.84, 6.3, 13.43], [-1.84, 9.44, 13.62], [-1.84, 9.44, 15.48], [-4.54, 7.88, 15.51], [-1.83, 6.29, 15.4], [-3.63, 6.3, 16.07], [-3.64, 9.45, 16.09], [-0.93, 7.85, 16.06], [-0.92, 7.84, 17.95], [-3.63, 6.28, 17.95], [-3.64, 9.43, 17.96], [-5.45, 9.43, 18.57], [-2.72, 7.85, 18.56], [-0.01, 6.27, 18.56], [5.0, 7.04, 1.73], [3.64, 9.4, 1.67], [0.92, 9.41, 1.73], [2.29, 7.04, 1.73], [6.37, 6.25, 3.92], [5.01, 8.6, 3.92], [2.29, 8.61, 3.91], [3.65, 6.24, 3.94], [7.73, 5.46, 6.13], [0.94, 7.81, 6.16], [3.67, 7.81, 6.13], [5.02, 5.46, 6.14], [0.96, 9.37, 8.33], [2.31, 7.0, 8.35], [5.03, 7.02, 8.36], [3.66, 9.35, 8.3], [2.34, 8.52, 10.57], [3.7, 6.24, 10.55], [6.34, 6.24, 10.61], [5.06, 8.63, 10.62], [5.49, 6.3, 12.89], [5.36, 9.38, 12.9], [2.65, 7.94, 12.88], [0.88, 7.87, 13.6], [3.6, 6.31, 13.43], [3.58, 9.47, 13.6], [3.6, 9.44, 15.48], [0.89, 7.86, 15.46], [3.61, 6.3, 15.41], [1.8, 6.29, 16.06], [1.78, 9.43, 16.08], [4.5, 7.86, 16.06], [4.52, 7.85, 17.95], [1.81, 6.28, 17.95], [1.8, 9.42, 17.96], [-0.02, 9.43, 18.56], [2.72, 7.85, 18.56], [5.42, 6.28, 18.57], [2.39, 2.19, 11.47]], "top_of_the_easiest_route_A": [[0.9, 3.14, 23.01], [2.29, 0.78, 23.01], [4.99, 0.76, 23.01], [-1.8, 3.13, 23.06], [2.73, 1.57, 20.45], [-2.7, 4.69, 20.45], [-0.01, 3.13, 20.45], [-1.8, 3.13, 20.97], [0.91, 1.56, 21.09], [0.91, 4.7, 21.06], [-1.82, 7.85, 23.01], [-0.43, 5.49, 23.01], [2.27, 5.46, 23.01], [-4.52, 7.84, 23.06], [0.01, 6.28, 20.45], [-5.42, 9.4, 20.45], [-2.72, 7.84, 20.45], [-4.52, 7.84, 20.97], [-1.8, 6.27, 21.09], [-1.8, 9.41, 21.06], [3.62, 7.85, 23.01], [5.01, 5.49, 23.01], [7.7, 5.46, 23.01], [0.91, 7.84, 23.06], [5.45, 6.28, 20.45], [0.02, 9.4, 20.45], [2.71, 7.84, 20.45], [0.91, 7.84, 20.97], [3.63, 6.27, 21.09], [3.63, 9.41, 21.06], [2.26, 2.33, 1.73], [0.91, 4.7, 1.67], [-1.81, 4.71, 1.73], [-0.44, 2.34, 1.73], [3.63, 1.56, 3.92], [2.27, 3.91, 3.92], [-0.44, 3.91, 3.92], [0.9, 1.56, 3.94], [4.99, 0.78, 6.1], [-1.8, 3.13, 6.18], [0.92, 3.13, 6.14], [2.25, 0.79, 6.09], [-1.76, 4.69, 8.34], [-0.44, 2.34, 8.37], [2.26, 2.36, 8.34], [0.92, 4.71, 8.36], [-0.36, 3.86, 10.61], [0.94, 1.55, 10.55], [3.54, 1.78, 10.86], [2.31, 4.04, 10.6], [2.77, 1.55, 13.04], [2.69, 4.64, 12.91], [-0.02, 3.2, 12.92], [-1.79, 3.12, 13.64], [0.9, 1.56, 13.48], [0.92, 4.71, 13.62], [0.91, 4.7, 15.47], [-1.8, 3.13, 15.49], [0.9, 1.56, 15.44], [-0.9, 1.56, 16.08], [-0.9, 4.71, 16.07], [1.81, 3.12, 16.07], [1.82, 3.13, 17.95], [-0.9, 1.56, 17.96], [-0.9, 4.71, 17.95], [-2.72, 4.71, 18.56], [0.02, 3.13, 18.56], [2.72, 1.55, 18.56], [-0.45, 7.04, 1.73], [-1.81, 9.4, 1.67], [-4.53, 9.42, 1.73], [-3.15, 7.05, 1.73], [0.91, 6.26, 3.93], [-0.45, 8.62, 3.92], [-3.16, 8.63, 3.92], [-1.8, 6.27, 3.94], [2.27, 5.48, 6.14], [-4.52, 7.84, 6.18], [-1.79, 7.83, 6.14], [-0.45, 5.48, 6.14], [-4.51, 9.41, 8.37], [-3.15, 7.07, 8.35], [-0.44, 7.06, 8.37], [-1.79, 9.4, 8.36], [-3.1, 8.62, 10.62], [-1.78, 6.27, 10.6], [0.87, 6.29, 10.61], [-0.38, 8.68, 10.61], [0.09, 6.27, 12.91], [-0.03, 9.34, 12.91], [-2.76, 7.91, 12.91], [-4.53, 7.86, 13.64], [-1.8, 6.29, 13.47], [-1.8, 9.41, 13.62], [-1.81, 9.41, 15.48], [-4.52, 7.85, 15.49], [-1.8, 6.28, 15.43], [-3.61, 6.28, 16.08], [-3.62, 9.42, 16.07], [-0.9, 7.84, 16.07], [-0.9, 7.84, 17.95], [-3.61, 6.27, 17.96], [-3.62, 9.42, 17.95], [-5.44, 9.42, 18.56], [-2.7, 7.84, 18.56], [0.0, 6.26, 18.56], [4.99, 7.04, 1.73], [3.63, 9.4, 1.67], [0.9, 9.42, 1.73], [2.28, 7.05, 1.73], [6.35, 6.26, 3.92], [4.99, 8.62, 3.91], [2.27, 8.62, 3.91], [3.63, 6.25, 3.94], [7.7, 5.49, 6.14], [0.92, 7.84, 6.18], [3.65, 7.8, 6.09], [5.0, 5.47, 6.14], [0.92, 9.43, 8.35], [2.29, 7.03, 8.36], [5.0, 7.04, 8.33], [3.59, 9.37, 8.19], [2.31, 8.59, 10.62], [3.67, 6.29, 10.55], [6.34, 6.25, 10.61], [5.16, 8.53, 10.9], [5.52, 6.27, 12.91], [5.42, 9.37, 13.04], [2.7, 7.91, 12.9], [0.92, 7.84, 13.61], [3.64, 6.27, 13.44], [3.63, 9.41, 13.67], [3.63, 9.41, 15.51], [0.92, 7.84, 15.47], [3.63, 6.27, 15.41], [1.83, 6.27, 16.06], [1.81, 9.41, 16.08], [4.54, 7.83, 16.08], [4.54, 7.83, 17.96], [1.83, 6.27, 17.95], [1.81, 9.41, 17.96], [0.0, 9.42, 18.57], [2.73, 7.84, 18.56], [5.44, 6.26, 18.57], [4.37, 0.43, 9.84]]}, "run_times": ["search for forms and paths on the learned potential PET-MAD, 22 runs (108 to 145 atoms): 1 to 3,054 s each on 8 vCPUs (AMD EPYC, AMD EPYC 9755, Intel Xeon).", "search for forms and paths on the learned potential PET-MAD, 2 runs (144 to 145 atoms): 20 to 6,700 s each on 16 vCPUs (AMD EPYC, AMD EPYC 9755).", "r²SCAN relaxations of forms, paths and saddles in the DFT code, 48 runs (108 to 145 atoms): 162 to 5,759 s each on 8 vCPUs (AMD EPYC, AMD EPYC 9755, Intel Xeon, Intel Xeon 6975P-C).", "force constants on the learned potential PET-MAD, from which DFT's optimiser starts (144 atoms): 51 s on 8 vCPUs (AMD EPYC 9755).", "r²SCAN relaxations of forms, paths and saddles in the DFT code (144 atoms): 16 s on one H100.", "r²SCAN single point, with a search for lower electronic states, in the DFT code, 9 runs (144 to 145 atoms): 44 to 55 s each on one H100.", "PBEsol stresses of the perfect crystal, for its lattice, in the DFT code (1 atoms): 5 s on 16 vCPUs (AMD EPYC).", "PBEsol single point, with a search for lower electronic states, in the DFT code, 7 runs (108 to 145 atoms): 20 to 26 s each on one H100.", "RPBE stresses of the perfect crystal, for its lattice, in the DFT code (1 atoms): 5 s on 16 vCPUs (AMD EPYC).", "RPBE single point, with a search for lower electronic states, in the DFT code, 7 runs (108 to 145 atoms): 21 to 28 s each on one H100.", "r²SCAN single point, with a search for lower electronic states, in the DFT code, 2 runs (108 to 144 atoms): 42 to 49 s each on one H200.", "PBEsol single point, with a search for lower electronic states, in the DFT code, 2 runs (108 to 144 atoms): 110 to 323 s each on 16 vCPUs (AMD EPYC).", "RPBE single point, with a search for lower electronic states, in the DFT code, 2 runs (108 to 144 atoms): 113 to 300 s each on 16 vCPUs (AMD EPYC).", "r²SCAN single point, with a search for lower electronic states, in the DFT code, 4 runs (108 to 109 atoms): 472 to 705 s each on 16 vCPUs (AMD EPYC 9755, Intel Xeon 6975P-C)."]}